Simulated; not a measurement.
{"material": "Pnnm Pd₂B(010) on Pnnm RuSb₂(101)", "family": "metals on semiconductors and insulators", "design": {"substrate": "RuSb2", "film": "Pd2B", "fit": 1}, "method": "One abrupt interface between two stoichiometric slabs in vacuum, at 0 K, with the film strained to the substrate. Indices are on the axes of each space group's standard setting. Each crystal was relaxed beforehand in r²SCAN+rVV10 in VASP. The learned potential PET-MAD ranked its faces and endings, and with D3 chose the arrangement, and but for magnetic metals and some other magnets set the film's thinning and inner displacements and each slab's far face, which DFT holds as they are. r²SCAN+rVV10 in our DFT code (PAW, 480 eV, dipole correction) relaxed up to 6 Å on each side of the interface, and the same atoms of each slab alone, for up to three pairs of endings. The values are those of the pair with the highest work of separation less the cost of its two cuts, which is the potential's less what the bare slabs gain in DFT. Band edges are those of the unstrained bulk crystals in HSE06, plus any spin–orbit shift from r²SCAN in VASP, lined up by the atoms' potentials in each slab's middle, and followed to the interface along any field there.", "check_against_measurements": {"summary": "The barriers were compared with published measurements on 249 pairs, whatever face was measured and with a pair's two barriers related by its measured gap, and were 0.45 eV off for electrons and 0.53 for holes (root mean square), with the largest misses on wide gaps. Their differences between two substrates under one metal beat predicting none, though for electrons only narrowly without the gaps of over 5 eV, but those between two metals on one substrate didn't: they were 0.44 eV off against 0.38, though 70% of those measured at 0.2 eV or more had the right sign. The works were compared with those of 62 pairs, mostly from liquid drops on ceramics or glass and then raised by 28% (the median by which the solid metals' calculated surface energies exceed their liquids' measured surface tensions), and were 0.76 J/m² too high on average, most of all on nitrides, SiC and diamond, and their differences were worse than predicting none (1.04 against 0.54 J/m²). The dipole is unchecked. Where two metals' barriers were calculated to differ by 0.65 eV or more, the measured difference was typically a third of that, so a ranking of metals is the calculation's, and may not hold in real contacts. The 25 electron barriers that were calculated at 0.6 eV or less, with 1.5 eV or more for holes, were 0.5 eV too low on average. About a fifth of the library was added after this comparison: most of its magnets, ordered alloys and semimetals, every crystal of over 24 atoms, and those with Pr, Nd or a noble gas. Eleven electron barriers with those metals, seven of them Cr's, were then 0.77 eV off, or 0.43 without Cr on BN, which was 2.2 eV too low. Three more were stopped unfinished.", "properties": {"electron barrier": {"bar": "missed, with an error in a change of substrate of 0.63 eV, against a bar of 0.40 and 1.31 for predicting no change", "least_change_taken_as_resolved": "0.65 eV"}, "hole barrier": {"bar": "missed, with an error in a change of substrate of 0.80 eV, against a bar of 0.40 and 1.71 for predicting no change", "least_change_taken_as_resolved": "0.8 eV"}}, "failed": {"a barrier's change between two metals on one substrate": "an error of 0.44 eV, against a bar of 0.40 and 0.38 for predicting no change", "work of separation": "an error in a change of 1.04 J/m², against a bar of 0.45 and 0.54 for predicting no change"}}, "known_limit": "Against measurements of liquid metals on crystals with a gap, this method's works of separation did worse than predicting no change. They are those of ideal, clean faces, and can be many times the measured ones, above all on diamond, SiC and nitrides.", "warnings": ["Nothing tests how far the two crystals would react in time, or whether this interface could be grown. Other faces, endings or oxygen contents can give very different values."], "caution": "Some of these results are doubtful; see the notes after them.", "substrate": {"formula": "RuSb2", "space_group": "Pnnm", "lattice_lengths_A": [5.96, 6.696, 3.201], "face": "(101)", "cells_in_the_ending": 1, "outer_planes_before_relaxing": "Sb₂, Ru₂ at 0.5 Å, Sb₂ at 1.0 Å, Sb₂ at 2.8 Å", "on_the_relaxed_bare_face": "each element's outermost atom lies at a depth of 0.0 Å for Sb and 0.6 Å for Ru", "hse06_gap_eV": 0.52, "r2scan_rvv10_gap_without_spin_orbit_coupling_eV": 0.17, "spin_orbit_coupling_included": true, "bare_ionisation_energy_eV": 4.87, "bare_electron_affinity_eV": 4.35}, "film": {"formula": "Pd2B", "space_group": "Pnnm", "lattice_lengths_A": [4.702, 5.133, 3.137], "face": "(010)", "cells_in_the_ending": 1, "outer_planes_before_relaxing": "Pd, B at 0.8 Å, Pd at 1.6 Å, Pd at 2.6 Å", "on_the_relaxed_bare_face": "each element's outermost atom lies at a depth of 0.0 Å for Pd and 0.6 Å for B", "note": "The lattice lengths are the unstrained crystal's, and the bare levels the strained film's.", "bare_work_function_eV": 4.62}, "fit": "6 cells of Pd₂B(010) on 2 of RuSb₂(101), with [100] along [1-1-1], in 90.6 Å² and 186 atoms; the film is strained by +1.7% and +0.7% in the plane and −1.6% along its normal", "values": {"electron_barrier_eV": 0.27, "hole_barrier_eV": 0.25, "work_of_separation_J_per_m2": 2.19, "shortest_distance_across_A": 2.09, "interface_dipole_eV": -0.0}, "standard_errors": {}, "definitions": {"electron_barrier_eV": "The substrate's conduction edge less the Fermi level.", "hole_barrier_eV": "The Fermi level less the substrate's valence edge.", "work_of_separation_J_per_m2": "The energy to part the interface into two relaxed slabs, with the film still strained.", "shortest_distance_across_A": "The shortest distance between an atom of the substrate and one of the film.", "interface_dipole_eV": "How far joining raises the film's levels against the substrate's, from where a common vacuum level puts them."}, "search": ["the learned potential PET-MAD, with D3's dispersion, relaxed 32 placings, and has a work of separation of 2.26 J/m² for this one", "RuSb₂ ends, before relaxing and in one cell of its face, in Sb₂, Ru₂ at 0.5 Å, Sb₂ at 1.0 Å, Sb₂ at 2.8 Å", "Pd₂B ends, before relaxing and in one cell of its face, in Pd, B at 0.8 Å, Pd at 1.6 Å, Pd at 2.6 Å"], "other_endings": [], "bonding": "shortest distance across 2.09 Å (B–Ru, the film's atom first); contacts within 1.17 times their covalent radii and 0.7 Å of both atoms' shortest: B–Ru 2.2 per nm² at 2.09–2.13 Å, Pd–Sb 14.3 per nm² at 2.52–3.10 Å, B–Sb 2.2 per nm² at 2.52–2.58 Å, Pd–Ru 3.3 per nm² at 2.68–2.82 Å", "structure": {"cell_A": [[6.696, 6.765, 0.0], [-6.696, 6.765, 0.0], [0.0, 0.0, 48.0]], "symbols": "Sb Sb Ru Ru Sb Sb Sb Sb Ru Ru Sb Sb Sb Sb Ru Ru Sb Sb Sb Sb Ru Ru Sb Sb Sb Sb Ru Ru Sb Sb Sb Sb Ru Ru Sb Sb Sb Sb Ru Ru Sb Sb Sb Sb Ru Ru Sb Sb Sb Sb Ru Ru Sb Sb Sb Sb Ru Ru Sb Sb Sb Sb Ru Ru Sb Sb Sb Sb Ru Ru Sb Sb Sb Sb Ru Ru Sb Sb Sb Sb Ru Ru Sb Sb Sb Sb Ru Ru Sb Sb Sb Sb Ru Ru Sb Sb Pd B Pd Pd B Pd Pd B Pd Pd B Pd Pd B Pd Pd B Pd Pd B Pd Pd B Pd Pd B Pd Pd B Pd Pd B Pd Pd B Pd Pd B Pd Pd B Pd Pd B Pd Pd B Pd Pd B Pd Pd B Pd Pd B Pd Pd B Pd Pd B Pd Pd B Pd Pd B Pd Pd B Pd Pd B Pd Pd B Pd Pd B Pd Pd B Pd Pd B Pd Pd B Pd", "substrate_atoms": 96, "positions_from_the_learned_potential_A": [[2.38, 2.92, 7.2], [0.98, 6.3, 7.2], [0.08, 3.94, 7.75], [-3.42, 7.33, 7.76], [4.32, 4.94, 7.97], [-0.96, 8.31, 7.97], [-4.3, 8.15, 10.0], [0.96, 4.75, 9.99], [-0.01, 2.31, 10.49], [3.36, 5.7, 10.49], [-2.39, 10.07, 10.95], [5.75, 6.68, 10.95], [2.4, 6.62, 12.76], [0.95, 3.24, 12.76], [-0.0, 0.81, 13.28], [3.35, 4.19, 13.28], [-2.4, 8.53, 13.79], [-0.95, 11.91, 13.79], [2.4, 5.1, 15.58], [0.95, 1.72, 15.58], [-0.0, 6.06, 16.1], [-3.35, 9.44, 16.1], [-2.4, 7.02, 16.61], [-0.95, 10.4, 16.61], [2.4, 3.59, 18.4], [-5.75, 6.97, 18.4], [0.0, 4.54, 18.92], [-3.35, 7.93, 18.92], [4.3, 5.5, 19.43], [-0.95, 8.88, 19.43], [-4.3, 8.84, 21.22], [0.95, 5.46, 21.22], [-0.0, 3.03, 21.74], [3.35, 6.41, 21.74], [-2.4, 10.75, 22.25], [-0.95, 7.37, 22.25], [-4.29, 7.34, 24.04], [0.91, 3.93, 24.06], [-0.0, 1.53, 24.54], [3.32, 4.9, 24.51], [-2.39, 9.23, 25.04], [5.73, 5.84, 24.95], [2.34, 5.65, 26.84], [1.0, 2.3, 26.94], [6.62, 6.7, 27.16], [-3.32, 10.07, 27.23], [-2.51, 7.61, 28.0], [-0.92, 11.09, 27.78], [2.38, 9.69, 7.2], [-5.72, 6.3, 7.2], [0.08, 10.71, 7.75], [3.27, 7.33, 7.76], [-2.37, 4.94, 7.97], [-0.96, 1.55, 7.97], [2.39, 8.15, 10.0], [0.96, 11.52, 9.99], [-0.01, 9.07, 10.49], [-3.33, 5.7, 10.49], [-2.39, 3.31, 10.95], [-0.95, 6.68, 10.95], [-4.3, 6.62, 12.76], [0.95, 10.0, 12.76], [0.0, 7.57, 13.28], [-3.35, 4.19, 13.28], [4.3, 8.53, 13.79], [-0.95, 5.15, 13.79], [-4.3, 5.1, 15.58], [0.95, 8.49, 15.58], [-0.0, 12.82, 16.1], [3.35, 9.44, 16.1], [4.3, 7.02, 16.61], [-0.95, 3.63, 16.61], [2.4, 10.35, 18.4], [0.95, 6.97, 18.4], [0.0, 11.31, 18.92], [3.35, 7.93, 18.92], [-2.4, 5.5, 19.43], [-0.95, 2.12, 19.43], [2.4, 8.84, 21.22], [0.95, 12.22, 21.22], [0.0, 9.79, 21.74], [-3.35, 6.41, 21.74], [-2.4, 3.99, 22.25], [5.75, 7.37, 22.25], [2.42, 7.35, 24.06], [0.97, 10.7, 24.03], [0.02, 8.31, 24.56], [-3.33, 4.92, 24.55], [-2.39, 2.49, 25.13], [-0.94, 5.91, 25.08], [-4.43, 5.66, 26.87], [1.02, 9.12, 26.98], [0.02, 6.75, 27.46], [-3.27, 3.35, 27.49], [4.26, 7.6, 28.01], [-0.82, 4.33, 27.78], [2.45, 2.48, 40.8], [1.04, 12.32, 40.2], [-5.93, 7.52, 39.47], [-3.15, 8.08, 38.41], [-5.12, 8.36, 37.69], [-4.82, 6.42, 36.9], [2.44, 2.46, 35.94], [1.03, 12.31, 35.16], [-5.95, 7.5, 34.45], [-3.15, 8.05, 33.44], [1.59, 1.62, 32.74], [-4.8, 6.41, 31.97], [2.34, 2.43, 30.96], [1.1, 12.33, 30.22], [-5.98, 7.48, 29.56], [5.8, 5.86, 40.8], [-2.31, 8.94, 40.2], [-2.58, 10.9, 39.47], [0.2, 11.46, 38.41], [-1.77, 11.74, 37.69], [-1.47, 9.8, 36.9], [5.78, 5.85, 35.94], [-2.32, 8.93, 35.16], [-2.6, 10.88, 34.44], [0.21, 11.4, 33.44], [-1.76, 11.71, 32.7], [-1.44, 9.73, 32.02], [-0.83, 12.55, 31.0], [-2.38, 8.91, 30.3], [-2.63, 10.86, 29.77], [0.22, 4.74, 40.8], [5.51, 7.81, 40.2], [-1.47, 3.01, 39.47], [1.31, 3.57, 38.41], [-0.65, 3.85, 37.69], [-0.35, 1.91, 36.9], [0.2, 4.72, 35.94], [5.49, 7.8, 35.16], [-1.5, 3.0, 34.41], [1.23, 3.57, 33.45], [-0.71, 3.86, 32.57], [-0.38, 1.85, 32.02], [0.17, 4.83, 30.83], [5.49, 7.71, 30.28], [-1.54, 2.97, 29.78], [3.56, 8.12, 40.8], [2.16, 4.43, 40.2], [1.88, 6.39, 39.47], [4.66, 6.95, 38.41], [2.7, 7.23, 37.69], [3.0, 5.29, 36.9], [3.55, 8.1, 35.94], [2.15, 4.42, 35.16], [1.86, 6.39, 34.43], [4.62, 6.91, 33.45], [2.65, 7.23, 32.66], [2.94, 5.26, 32.02], [3.49, 8.03, 30.89], [2.08, 4.37, 30.27], [2.04, 6.23, 29.4], [-2.02, 6.99, 40.8], [3.27, 10.07, 40.2], [-3.7, 5.27, 39.47], [-0.92, 5.82, 38.41], [-2.88, 6.11, 37.69], [-2.58, 4.16, 36.9], [-2.03, 6.97, 35.94], [3.26, 10.05, 35.16], [-3.71, 5.26, 34.43], [-0.89, 5.83, 33.39], [-2.83, 6.12, 32.66], [-2.67, 4.19, 31.96], [-1.95, 6.97, 30.86], [3.05, 9.91, 29.59], [-3.72, 5.32, 29.46], [1.33, 10.37, 40.8], [-0.08, 6.68, 40.2], [-0.35, 8.65, 39.47], [2.43, 9.21, 38.41], [0.47, 9.49, 37.69], [0.76, 7.54, 36.9], [1.32, 10.36, 35.94], [-0.09, 6.67, 35.16], [-0.35, 8.61, 34.41], [2.42, 9.16, 33.43], [0.52, 9.44, 32.62], [0.78, 7.54, 31.74], [1.4, 10.34, 30.86], [-0.03, 6.69, 29.62], [-0.43, 8.8, 29.44]], "relaxed_positions_A": [[2.38, 2.92, 7.2], [0.98, 6.3, 7.2], [0.08, 3.94, 7.75], [-3.42, 7.33, 7.76], [4.32, 4.94, 7.97], [-0.96, 8.31, 7.97], [-4.3, 8.15, 10.0], [0.96, 4.75, 9.99], [-0.01, 2.31, 10.49], [3.36, 5.7, 10.49], [-2.39, 10.07, 10.95], [5.75, 6.68, 10.95], [2.4, 6.62, 12.76], [0.95, 3.24, 12.76], [0.0, 0.81, 13.28], [3.35, 4.19, 13.28], [-2.4, 8.53, 13.79], [-0.95, 11.91, 13.79], [2.4, 5.1, 15.58], [0.95, 1.72, 15.58], [0.0, 6.06, 16.1], [-3.35, 9.44, 16.1], [-2.4, 7.02, 16.61], [-0.95, 10.4, 16.61], [2.4, 3.59, 18.4], [-5.75, 6.97, 18.4], [0.0, 4.54, 18.92], [-3.35, 7.93, 18.92], [4.3, 5.5, 19.43], [-0.95, 8.88, 19.43], [-4.3, 8.84, 21.22], [0.95, 5.46, 21.22], [0.0, 3.03, 21.74], [3.35, 6.41, 21.74], [-2.4, 10.75, 22.25], [-0.95, 7.37, 22.25], [-4.31, 7.32, 24.03], [0.91, 3.92, 24.05], [-0.01, 1.52, 24.54], [3.31, 4.9, 24.53], [-2.39, 9.21, 25.03], [5.71, 5.85, 24.97], [2.29, 5.58, 26.85], [1.0, 2.27, 26.92], [6.61, 6.69, 27.2], [-3.33, 10.05, 27.22], [-2.51, 7.61, 28.05], [-0.94, 11.06, 27.74], [2.38, 9.69, 7.2], [-5.72, 6.3, 7.2], [0.08, 10.71, 7.75], [3.27, 7.33, 7.76], [-2.37, 4.94, 7.97], [-0.96, 1.55, 7.97], [2.39, 8.15, 10.0], [0.96, 11.52, 9.99], [-0.01, 9.07, 10.49], [-3.33, 5.7, 10.49], [-2.39, 3.31, 10.95], [-0.95, 6.68, 10.95], [-4.3, 6.62, 12.76], [0.95, 10.0, 12.76], [0.0, 7.57, 13.28], [-3.35, 4.19, 13.28], [4.3, 8.53, 13.79], [-0.95, 5.15, 13.79], [-4.3, 5.1, 15.58], [0.95, 8.49, 15.58], [0.0, 12.82, 16.1], [3.35, 9.44, 16.1], [4.3, 7.02, 16.61], [-0.95, 3.63, 16.61], [2.4, 10.35, 18.4], [0.95, 6.97, 18.4], [0.0, 11.31, 18.92], [3.35, 7.93, 18.92], [-2.4, 5.5, 19.43], [-0.95, 2.12, 19.43], [2.4, 8.84, 21.22], [0.95, 12.22, 21.22], [0.0, 9.79, 21.74], [-3.35, 6.41, 21.74], [-2.4, 3.99, 22.25], [5.75, 7.37, 22.25], [2.41, 7.33, 24.06], [0.95, 10.7, 24.04], [0.02, 8.3, 24.55], [-3.35, 4.92, 24.57], [-2.39, 2.47, 25.12], [-0.96, 5.91, 25.07], [-4.47, 5.61, 26.88], [1.01, 9.09, 27.0], [-0.01, 6.72, 27.49], [-3.3, 3.32, 27.5], [4.26, 7.6, 28.07], [-0.86, 4.3, 27.71], [2.48, 2.5, 40.84], [1.07, 12.34, 40.24], [-5.9, 7.54, 39.5], [-3.13, 8.1, 38.44], [-5.09, 8.38, 37.73], [-4.79, 6.43, 36.94], [2.46, 2.48, 35.98], [1.06, 12.33, 35.2], [-5.93, 7.51, 34.46], [-3.13, 8.08, 33.47], [1.61, 1.63, 32.76], [-4.77, 6.42, 32.0], [2.39, 2.47, 31.0], [1.14, 12.33, 30.26], [-5.9, 7.48, 29.6], [5.82, 5.88, 40.84], [-2.28, 8.96, 40.24], [-2.56, 10.92, 39.5], [0.22, 11.48, 38.44], [-1.74, 11.76, 37.73], [-1.44, 9.82, 36.94], [5.81, 5.86, 35.98], [-2.29, 8.94, 35.2], [-2.58, 10.89, 34.44], [0.22, 11.4, 33.48], [-1.72, 11.74, 32.7], [-1.41, 9.76, 31.99], [-0.81, 12.59, 30.99], [-2.35, 8.92, 30.27], [-2.61, 10.89, 29.76], [0.24, 4.75, 40.84], [5.53, 7.83, 40.24], [-1.44, 3.03, 39.5], [1.34, 3.59, 38.44], [-0.62, 3.87, 37.73], [-0.32, 1.92, 36.94], [0.23, 4.74, 35.98], [5.52, 7.82, 35.2], [-1.47, 3.0, 34.43], [1.26, 3.57, 33.49], [-0.69, 3.87, 32.62], [-0.34, 1.9, 31.98], [0.2, 4.85, 30.91], [5.54, 7.77, 30.24], [-1.57, 3.05, 29.79], [3.59, 8.14, 40.84], [2.18, 4.45, 40.24], [1.91, 6.41, 39.5], [4.69, 6.97, 38.44], [2.73, 7.25, 37.73], [3.02, 5.31, 36.94], [3.58, 8.12, 35.98], [2.17, 4.43, 35.2], [1.88, 6.4, 34.45], [4.67, 6.94, 33.46], [2.69, 7.25, 32.68], [2.98, 5.3, 32.01], [3.52, 8.03, 30.89], [2.1, 4.41, 30.29], [2.01, 6.25, 29.4], [-1.99, 7.01, 40.84], [3.3, 10.09, 40.24], [-3.67, 5.28, 39.5], [-0.89, 5.84, 38.44], [-2.85, 6.12, 37.73], [-2.56, 4.18, 36.94], [-2.0, 6.99, 35.98], [3.29, 10.07, 35.2], [-3.68, 5.27, 34.47], [-0.88, 5.83, 33.45], [-2.8, 6.14, 32.7], [-2.64, 4.22, 31.99], [-1.96, 6.98, 30.91], [3.01, 9.85, 29.54], [-3.69, 5.29, 29.45], [1.36, 10.39, 40.84], [-0.05, 6.7, 40.24], [-0.32, 8.67, 39.5], [2.46, 9.22, 38.44], [0.49, 9.51, 37.73], [0.79, 7.56, 36.94], [1.35, 10.37, 35.98], [-0.06, 6.69, 35.2], [-0.34, 8.63, 34.43], [2.45, 9.18, 33.45], [0.53, 9.44, 32.64], [0.81, 7.54, 31.79], [1.44, 10.35, 30.92], [-0.09, 6.63, 29.62], [-0.36, 8.75, 29.48]], "largest_force_eV_per_A": 0.034}, "notes_on_the_results": {"warnings": ["The slab of RuSb₂ carries a field, by which its levels are put 0.12 eV lower at the interface than in its middle. The values are less sure for that.", "Alone, the slab of RuSb₂ has states deep in its gap, as a face that isn't fully reconstructed does. Its bare levels, the dipole and the work may therefore be far from a real surface's, and so may the line-up where the crystals hardly bond."]}, "run_times": ["structure search with the learned potential PET-MAD and D3 (186 atoms): 491 s on 16 vCPUs (AMD EPYC).", "r²SCAN+rVV10 potentials and edges of a bulk crystal in our DFT code (6 atoms): 5 s on 16 vCPUs (AMD EPYC).", "HSE06 band edges of a bulk crystal in our DFT code (6 atoms): 38 s on 16 vCPUs (Intel Xeon).", "r²SCAN+rVV10 relaxation of a slab in our DFT code, 3 runs (90 to 186 atoms): 135 to 801 s each on 16 vCPUs (AMD EPYC).", "r²SCAN+rVV10 single point of a slab in our DFT code (186 atoms): 335 s on 60 vCPUs (AMD EPYC).", "r²SCAN+rVV10 single point of a slab in our DFT code, 2 runs (90 to 96 atoms): 131 to 232 s each on 16 vCPUs (AMD EPYC)."]}